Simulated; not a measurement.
{"formula": "CaB12C2", "space_group": "Imma", "property": "Bader charges", "method": {"name": "r²SCAN, with Bader's analysis of the density", "program": "our DFT code", "known_error": "In our tests on over 100 crystals, our DFT code's and VASP's mean charges of an element differed by 0.01 e in the median, and by about 0.3 e at most, in perchlorates, where our DFT code's match a calculation with all the electrons."}, "notes": ["Sites are numbered by element in the order of the structure's list, and are given only where an element's atoms differ by 0.05 e or more.", "A Bader charge is not an oxidation state: in a salt it's usually smaller, and in an alloy it also counts how the atoms share the space.", "Our own script averages the atoms' charges, and gives any maximum of the density on a bond between two like atoms of a non-metal or metalloid to those atoms.", "The remaining notes are on the crystal's structure and ground state.", "The gap in r²SCAN is typically 20 to 30% too narrow, by our tests."], "values": {"mean_charges_e": {"Ca": 1.42, "B": 0.17, "C": -1.7}, "charges_of_unlike_sites_e": {"B1": 0.65, "B2": -0.13, "B3": -0.27, "B4": 0.5}, "mean_basin_volumes_Å3": {"Ca": 10.5, "B": 6.5, "C": 11.9}}, "structure": {"cell": {"a": 5.6, "b": 10.02, "c": 8.032}, "sites": [["Ca", "4e", 0, 0.25, 0.1419], ["B", "8h", 0, 0.0956, 0.6779], ["B", "8h", 0, 0.1666, 0.4744], ["B", "16j", 0.1625, 0.0582, 0.3405], ["B", "16j", 0.2392, 0.0849, 0.9474], ["C", "8h", 0, 0.1614, 0.8655]], "relaxed_in": "r²SCAN", "starting_structure": "a guess, made by putting other elements into another crystal's structure, and relaxing or resizing it with learned potentials"}, "ground_state": {"method": "r²SCAN", "program": "our DFT code", "energy_above_hull_meV_per_atom": 4, "magnetic_order": "none"}, "run_times": {"this_property": ["Our DFT code, r²SCAN single point with Bader charges (30 atoms, 192 k-points): 17 s on 16 vCPUs (AMD EPYC)."]}}